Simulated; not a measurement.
{"material": "Fd-3m Si(111) on Fd-3m Ge(111)", "family": "junctions of semiconductors and insulators", "design": {"substrate": "Ge", "film": "Si", "fit": 1}, "method": "One abrupt interface between two stoichiometric slabs in vacuum, at 0 K, with the film strained to the substrate. Indices are on the axes of each space group's standard setting. Each crystal was relaxed beforehand in r²SCAN+rVV10 in VASP. The learned potential PET-MAD ranked its faces and endings, and with D3 chose the arrangement, and but for magnetic metals and some other magnets set the film's thinning and inner displacements and each slab's far face, which DFT holds as they are. r²SCAN+rVV10 in our DFT code (PAW, 480 eV, dipole correction) relaxed up to 6 Å on each side of the interface, and the same atoms of each slab alone, for up to three pairs of endings. The values are those of the pair with the highest work of separation less the cost of its two cuts, which is the potential's less what the bare slabs gain in DFT. A bare slab of diamond, Si, Ge or SiC is then run again, as a single point, from parallel spins on its atoms that lack a fourth neighbour. If that lowers it by over 0.02 J/m², the joined cell is run from the same start, in both directions. A cell that spin lowers by over 0.005 J/m², and leaves with a force of over 0.3 eV/Å, is relaxed again with it, and each cell's lowest state counts. That is done for the first pair of endings, and for any other that trails it by less than the first's bare slabs gain plus 0.15 J/m², and their ranking then counts each joined cell's gain too. Band edges are those of the unstrained bulk crystals in HSE06, plus any spin–orbit shift, lined up by the atoms' potentials in each slab's middle, and followed to the interface along any field there. The spin–orbit shifts of Ge are from r²SCAN in VASP.", "check_against_measurements": {"summary": "The valence offsets were compared with published measurements on 103 pairs, whatever face was measured, and the conduction offsets on 40, many of them derived from measured gaps. They were 0.91 and 0.93 eV off (root mean square). Half of the valence offsets were within 0.38 eV, but 19 missed by over 1 eV, and the worst by 3.9 eV. Sorted afterwards, those with a face that is said to be made neutral by a partly filled plane, or with a warning of a field, did no better than predicting no change, and those with a gap of over 6 eV were about 1.2 eV off. The work and the dipole are unchecked. About a fifth of the library was added after this comparison: most of its magnets, ordered alloys and semimetals, every crystal of over 24 atoms, and those with Pr, Nd or a noble gas.", "properties": {"valence offset": {"bar": "missed, with a mean error in a change of 0.92 eV, against a bar of 0.35 and 1.76 for predicting no change", "least_change_taken_as_resolved": "0.95 eV"}, "conduction offset": {"bar": "missed, with a mean error in a change of 0.70 eV, against a bar of 0.35 and 1.42 for predicting no change", "least_change_taken_as_resolved": "0.95 eV"}}}, "known_limit": "Our DFT code often warns that a k-mesh, which is shifted off Γ, lacks the crystal's symmetry. For 107 bulk crystals with that warning, the HSE06 gaps were within 0.1 eV of VASP's. Its effect on the slabs is untested.", "warnings": ["Nothing tests how far the two crystals would react in time, or whether this interface could be grown. Other faces, endings or oxygen contents can give very different values."], "caution": "Some of these results are doubtful; see the notes after them.", "substrate": {"formula": "Ge", "space_group": "Fd-3m", "lattice_lengths_A": [5.658, 5.658, 5.658], "face": "(111)", "cells_in_the_ending": 1, "outer_planes_before_relaxing": "Ge, Ge at 0.8 Å", "hse06_gap_eV": 0.67, "r2scan_rvv10_gap_without_spin_orbit_coupling_eV": 0.44, "spin_orbit_coupling_included": true, "bare_ionisation_energy_eV": 4.6, "bare_electron_affinity_eV": 3.93}, "film": {"formula": "Si", "space_group": "Fd-3m", "lattice_lengths_A": [5.431, 5.431, 5.431], "face": "(111)", "cells_in_the_ending": 1, "outer_planes_before_relaxing": "Si, Si at 0.8 Å", "note": "The lattice lengths are the unstrained crystal's, and the bare levels the strained film's.", "hse06_gap_eV": 1.12, "r2scan_rvv10_gap_without_spin_orbit_coupling_eV": 0.72, "spin_orbit_coupling_included": false, "bare_ionisation_energy_eV": 5.38, "bare_electron_affinity_eV": 4.26}, "fit": "1 cell of Si(111) on 1 of Ge(111), with [01-1] along [10-1], in 13.9 Å² and 32 atoms; the film is strained by +4.2% and +4.2% in the plane and −1.7% along its normal", "values": {"valence_offset_eV": -0.96, "conduction_offset_eV": -0.52, "work_of_separation_J_per_m2": 2.92, "shortest_distance_across_A": 2.4, "interface_dipole_eV": -0.18, "alignment": "staggered (type II), with the lower conduction edge in Si and the higher valence edge in Ge"}, "standard_errors": {}, "definitions": {"valence_offset_eV": "The film's valence edge less the substrate's.", "conduction_offset_eV": "The film's conduction edge less the substrate's.", "work_of_separation_J_per_m2": "The energy to part the interface into two relaxed slabs, with the film still strained.", "shortest_distance_across_A": "The shortest distance between an atom of the substrate and one of the film.", "interface_dipole_eV": "How far joining raises the film's levels against the substrate's, from where a common vacuum level puts them."}, "search": ["the learned potential PET-MAD, with D3's dispersion, relaxed 32 placings, and has a work of separation of 2.96 J/m² for this one", "Ge ends, before relaxing and in one cell of its face, in Ge, Ge at 0.8 Å", "Si ends, before relaxing and in one cell of its face, in Si, Si at 0.8 Å", "the far face of Ge, away from the interface, is capped with hydrogen, which the count of atoms includes", "the far face of Si, away from the interface, is capped with hydrogen, which the count of atoms includes"], "other_endings": [], "bonding": "shortest distance across 2.40 Å (Si–Ge, the film's atom first); contacts within 1.17 times their covalent radii and 0.7 Å of both atoms' shortest: Si–Ge 7.2 per nm² at 2.40 Å", "structure": {"cell_A": [[4.001, 0.0, 0.0], [-2.0, 3.465, 0.0], [0.0, 0.0, 61.44]], "symbols": "Ge Ge Ge Ge Ge Ge Ge Ge Ge Ge Ge Ge Ge Ge H Si Si Si Si Si Si Si Si Si Si Si Si Si Si Si Si H", "substrate_atoms": 15, "positions_from_the_learned_potential_A": [[2.01, 1.16, 8.22], [0.01, 2.31, 9.0], [0.01, 2.31, 11.45], [0.01, 0.0, 12.27], [0.0, 0.0, 14.72], [2.0, 1.15, 15.53], [2.0, 1.15, 17.98], [0.0, 2.31, 18.8], [0.0, 2.31, 21.25], [0.0, 0.0, 22.07], [4.0, 0.0, 24.52], [1.99, 1.16, 25.34], [1.99, 1.15, 27.79], [-0.01, 2.31, 28.62], [2.01, 1.16, 6.68], [1.98, 1.16, 53.26], [3.98, 0.0, 52.57], [1.98, 3.46, 50.21], [-0.02, 2.31, 49.48], [-0.02, 2.3, 47.13], [1.98, 1.15, 46.4], [1.98, 1.15, 44.05], [1.98, 3.46, 43.32], [1.98, 3.46, 40.97], [-0.02, 2.3, 40.24], [-0.02, 2.3, 37.88], [1.98, 1.15, 37.15], [1.98, 1.15, 34.8], [1.98, 3.46, 34.08], [1.99, 3.46, 31.72], [-0.01, 2.31, 31.01], [1.98, 1.16, 54.76]], "relaxed_positions_A": [[2.01, 1.16, 8.22], [0.01, 2.31, 9.0], [0.01, 2.31, 11.45], [0.01, 0.0, 12.27], [0.0, 0.0, 14.72], [2.0, 1.15, 15.53], [2.0, 1.15, 17.98], [0.0, 2.31, 18.8], [0.0, 2.31, 21.25], [0.0, 0.0, 22.07], [4.0, -0.0, 24.52], [1.99, 1.15, 25.33], [1.99, 1.15, 27.78], [-0.01, 2.31, 28.6], [2.01, 1.16, 6.68], [1.98, 1.16, 53.28], [3.98, 0.01, 52.59], [1.98, 3.47, 50.23], [-0.02, 2.31, 49.5], [-0.02, 2.31, 47.15], [1.98, 1.15, 46.42], [1.98, 1.15, 44.07], [1.98, 3.46, 43.34], [1.98, 3.46, 40.98], [-0.02, 2.31, 40.26], [-0.02, 2.31, 37.9], [1.98, 1.15, 37.17], [1.98, 1.15, 34.82], [1.98, 3.46, 34.08], [1.98, 3.46, 31.72], [-0.02, 2.31, 31.0], [1.98, 1.16, 54.78]], "largest_force_eV_per_A": 0.012}, "spins_of_the_dangling_bonds": ["from a start with parallel spins, and in our DFT code's spheres, the one atom with a dangling bond on Ge's joining face keeps 0.21 µB when it's bare, and next to none in the joined cell", "spin on the dangling bonds of its joining face lowers Ge's bare slab by 0.11 J/m²", "from a start with parallel spins, and in our DFT code's spheres, the one atom with a dangling bond on Si's joining face keeps 0.27 µB when it's bare, and next to none in the joined cell", "spin on the dangling bonds of its joining face lowers Si's bare slab by 0.17 J/m², once it's relaxed again", "starting the dangling bonds with spin lowers the joined cell by next to nothing"], "notes_on_the_results": {"warnings": ["Alone, the slab of Ge has states deep in its gap, as a face that isn't fully reconstructed does. Its bare levels, the dipole and the work may therefore be far from a real surface's, and so may the line-up where the crystals hardly bond.", "Alone, the slab of Si has states deep in its gap, as a face that isn't fully reconstructed does. Its bare levels, the dipole and the work may therefore be far from a real surface's, and so may the line-up where the crystals hardly bond.", "The dangling bonds' spins were started only in the collinear ways that the method names, on structures that were found without them. r²SCAN often favours magnetism too much, and the real face may have none."]}, "run_times": ["structure search with the learned potential PET-MAD and D3 (32 atoms): 98 s on 16 vCPUs (AMD EPYC).", "r²SCAN+rVV10 potentials and edges of a bulk crystal in our DFT code, 2 runs (2 atoms): 3 to 5 s each on 16 vCPUs (AMD EPYC, Intel Xeon).", "HSE06 band edges of a bulk crystal in our DFT code, 2 runs (2 atoms): 4 to 6 s each on 16 vCPUs (AMD EPYC, Intel Xeon).", "r²SCAN+rVV10 relaxation of a slab in our DFT code, 3 runs (15 to 32 atoms): 20 to 56 s each on 16 vCPUs (AMD EPYC).", "r²SCAN+rVV10 single point of a slab in our DFT code, 3 runs (15 to 32 atoms): 8 to 31 s each on 16 vCPUs (AMD EPYC, Intel Xeon).", "r²SCAN+rVV10 single point of a slab, from further starts of its spins, in our DFT code, 5 runs (15 to 32 atoms): 15 to 66 s each on 16 vCPUs (AMD EPYC, Intel Xeon).", "r²SCAN+rVV10 relaxation of a slab, from further starts of its spins, in our DFT code (17 atoms): 45 s on 16 vCPUs (AMD EPYC).", "HSE06 band edges of Ge, at listed points and over the zone, in our DFT code (2 atoms): 8 s on 16 vCPUs (AMD EPYC).", "HSE06 band edges of Si, at listed points and over the zone, in our DFT code (2 atoms): 7 s on 16 vCPUs (AMD EPYC)."]}